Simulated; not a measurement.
{"material": "Cc Cu₂SiS₃(010) on F-43m NbFeSb(110)", "family": "junctions of semiconductors and insulators", "design": {"substrate": "NbFeSb", "film": "Cu2SiS3", "fit": 1}, "method": "One abrupt interface between two stoichiometric slabs in vacuum, at 0 K, with the film strained to the substrate. Indices are on the axes of each space group's standard setting. Each crystal was relaxed beforehand in r²SCAN+rVV10 in VASP. The learned potential PET-MAD ranked its faces and endings, and with D3 chose the arrangement, and but for magnetic metals and some other magnets set the film's thinning and inner displacements and each slab's far face, which DFT holds as they are. r²SCAN+rVV10 in our DFT code (PAW, 480 eV, dipole correction) relaxed up to 6 Å on each side of the interface, and the same atoms of each slab alone, for up to three pairs of endings. The values are those of the pair with the highest work of separation less the cost of its two cuts, which is the potential's less what the bare slabs gain in DFT. Band edges are those of the unstrained bulk crystals in HSE06, plus any spin–orbit shift from r²SCAN in VASP, lined up by the atoms' potentials in each slab's middle, and followed to the interface along any field there.", "check_against_measurements": {"summary": "The valence offsets were compared with published measurements on 103 pairs, whatever face was measured, and the conduction offsets on 40, many of them derived from measured gaps. They were 0.91 and 0.93 eV off (root mean square). Half of the valence offsets were within 0.38 eV, but 19 missed by over 1 eV, and the worst by 3.9 eV. Sorted afterwards, those with a face that is said to be made neutral by a partly filled plane, or with a warning of a field, did no better than predicting no change, and those with a gap of over 6 eV were about 1.2 eV off. The work and the dipole are unchecked. About a fifth of the library was added after this comparison: most of its magnets, ordered alloys and semimetals, every crystal of over 24 atoms, and those with Pr, Nd or a noble gas.", "properties": {"valence offset": {"bar": "missed, with a mean error in a change of 0.92 eV, against a bar of 0.35 and 1.76 for predicting no change", "least_change_taken_as_resolved": "0.95 eV"}, "conduction offset": {"bar": "missed, with a mean error in a change of 0.70 eV, against a bar of 0.35 and 1.42 for predicting no change", "least_change_taken_as_resolved": "0.95 eV"}}}, "known_limit": "Our DFT code often warns that a k-mesh, which is shifted off Γ, lacks the crystal's symmetry. For 107 bulk crystals with that warning, the HSE06 gaps were within 0.1 eV of VASP's. Its effect on the slabs is untested.", "warnings": ["Nothing tests how far the two crystals would react in time, or whether this interface could be grown. Other faces, endings or oxygen contents can give very different values."], "caution": "Some of these results are doubtful; see the notes after them.", "substrate": {"formula": "NbFeSb", "space_group": "F-43m", "lattice_lengths_A": [5.91, 5.91, 5.91], "face": "(110)", "cells_in_the_ending": 1, "outer_planes_before_relaxing": "NbFeSb, NbFeSb at 2.1 Å", "on_the_relaxed_bare_face": "each element's outermost atom lies at a depth of 0.0 Å for Sb, 0.3 Å for Nb and 0.3 Å for Fe", "hse06_gap_eV": 1.26, "r2scan_rvv10_gap_without_spin_orbit_coupling_eV": 0.75, "spin_orbit_coupling_included": true, "bare_ionisation_energy_eV": 4.7, "bare_electron_affinity_eV": 3.44}, "film": {"formula": "Cu2SiS3", "space_group": "Cc", "lattice_lengths_A": [6.284, 11.067, 6.266], "face": "(010)", "cells_in_the_ending": 1, "outer_planes_before_relaxing": "CuSiS₂, Cu₂S₂ at 1.9 Å", "on_the_relaxed_bare_face": "each element's outermost atom lies at a depth of 0.0 Å for S, 0.9 Å for Cu and 0.9 Å for Si", "note": "The lattice lengths are the unstrained crystal's, and the bare levels the strained film's.", "hse06_gap_eV": 2.51, "r2scan_rvv10_gap_without_spin_orbit_coupling_eV": 1.66, "spin_orbit_coupling_included": true, "bare_ionisation_energy_eV": 6.07, "bare_electron_affinity_eV": 3.57}, "fit": "2 cells of Cu₂SiS₃(010) on 3 of NbFeSb(110), with [101] along [1-1-2], in 74.1 Å² and 195 atoms; the film is strained by +0.6% and −1.5% in the plane and +0.1% along its normal", "values": {"valence_offset_eV": -0.33, "conduction_offset_eV": 0.92, "work_of_separation_J_per_m2": 1.94, "shortest_distance_across_A": 2.19, "interface_dipole_eV": 1.05, "alignment": "straddling (type I), with the lower conduction edge in NbFeSb and the higher valence edge in NbFeSb"}, "standard_errors": {}, "definitions": {"valence_offset_eV": "The film's valence edge less the substrate's.", "conduction_offset_eV": "The film's conduction edge less the substrate's.", "work_of_separation_J_per_m2": "The energy to part the interface into two relaxed slabs, with the film still strained.", "shortest_distance_across_A": "The shortest distance between an atom of the substrate and one of the film.", "interface_dipole_eV": "How far joining raises the film's levels against the substrate's, from where a common vacuum level puts them."}, "search": ["the learned potential PET-MAD, with D3's dispersion, relaxed 32 placings, and has a work of separation of 1.98 J/m² for this one", "NbFeSb ends, before relaxing and in one cell of its face, in NbFeSb, NbFeSb at 2.1 Å", "Cu₂SiS₃ ends, before relaxing and in one cell of its face, in CuSiS₂, Cu₂S₂ at 1.9 Å"], "other_endings": [], "bonding": "shortest distance across 2.19 Å (Si–Fe, the film's atom first); contacts within 1.17 times their covalent radii and 0.7 Å of both atoms' shortest: Si–Fe 2.7 per nm² at 2.19–2.35 Å, S–Fe 2.7 per nm² at 2.21–2.37 Å, S–Nb 6.7 per nm² at 2.51–2.78 Å, Cu–Sb 2.7 per nm² at 2.55–2.62 Å, Si–Nb 4.0 per nm² at 2.65–2.83 Å, Cu–Nb 2.7 per nm² at 2.72–3.08 Å", "structure": {"cell_A": [[4.179, 5.91, 0.0], [-8.358, 5.91, 0.0], [0.0, 0.0, 57.6]], "symbols": "Nb Fe Sb Nb Fe Sb Nb Fe Sb Nb Fe Sb Nb Fe Sb Nb Fe Sb Nb Fe Sb Nb Fe Sb Nb Fe Sb Nb Fe Sb Nb Fe Sb Nb Fe Sb Nb Fe Sb Nb Fe Sb Nb Fe Sb Nb Fe Sb Nb Fe Sb Nb Fe Sb Nb Fe Sb Nb Fe Sb Nb Fe Sb Nb Fe Sb Nb Fe Sb Nb Fe Sb Nb Fe Sb Nb Fe Sb Nb Fe Sb Nb Fe Sb Nb Fe Sb Nb Fe Sb Nb Fe Sb Nb Fe Sb Nb Fe Sb S S Si Cu S Cu Cu S Cu Si S S S S Si Cu S Cu Cu S Cu Si S S S S Si Cu S Cu Cu S Cu Si S S S S Si Cu S Cu Cu S Cu Si S S S S Si Cu S Cu Cu S Cu Si S S S S Si Cu S Cu Cu S Cu Si S S S S Si Cu S Cu Cu S Cu Si S S S S Si Cu S Cu Cu S Cu Si S S", "substrate_atoms": 99, "positions_from_the_learned_potential_A": [[-4.18, 5.96, 7.16], [-2.09, 7.39, 7.22], [-4.18, 8.95, 6.87], [-2.09, 8.87, 9.06], [-4.18, 10.4, 9.13], [-2.09, 5.91, 9.2], [-4.18, 5.93, 11.26], [-2.09, 7.4, 11.27], [-4.18, 8.88, 11.2], [-2.09, 8.87, 13.32], [-4.18, 10.34, 13.32], [-6.27, 5.91, 13.32], [-4.18, 5.91, 15.41], [-2.09, 7.39, 15.41], [-4.18, 8.87, 15.41], [-2.09, 8.87, 17.5], [-4.18, 10.34, 17.5], [-2.09, 5.91, 17.5], [-4.18, 5.91, 19.59], [-2.09, 7.39, 19.59], [-4.18, 8.87, 19.59], [-2.09, 8.87, 21.68], [-4.18, 10.34, 21.68], [-2.09, 5.91, 21.68], [-4.18, 5.91, 23.76], [-2.1, 7.38, 23.73], [-4.17, 8.87, 23.76], [-2.12, 8.86, 25.85], [-4.2, 10.36, 25.88], [-2.1, 5.9, 25.8], [-4.17, 5.87, 28.02], [-2.08, 7.34, 27.79], [-4.18, 8.87, 28.05], [-0.0, 0.05, 7.16], [-6.27, 7.39, 7.22], [-0.0, 3.04, 6.87], [2.09, 2.96, 9.06], [0.0, 4.49, 9.13], [-6.27, 5.91, 9.2], [0.0, 0.02, 11.26], [-6.27, 7.4, 11.27], [-0.0, 2.97, 11.2], [2.09, 2.96, 13.32], [0.0, 4.43, 13.32], [2.09, 5.91, 13.32], [-8.36, 5.91, 15.41], [-6.27, 7.39, 15.41], [0.0, 2.96, 15.41], [2.09, 2.96, 17.5], [0.0, 4.43, 17.5], [-6.27, 5.91, 17.5], [0.0, 0.0, 19.59], [-6.27, 7.39, 19.59], [0.0, 2.96, 19.59], [-6.27, 8.87, 21.68], [0.0, 4.43, 21.68], [-6.27, 5.91, 21.68], [4.16, 5.91, 23.8], [-6.26, 7.39, 23.75], [0.01, 2.95, 23.77], [-6.21, 8.89, 25.84], [0.01, 4.45, 25.83], [-6.26, 5.89, 25.84], [-8.27, 5.93, 28.04], [-6.26, 7.32, 27.86], [0.02, 2.89, 27.76], [-0.0, 5.96, 7.16], [-2.09, 1.48, 7.22], [-4.18, 3.04, 6.87], [-2.09, 2.96, 9.06], [-4.18, 4.49, 9.13], [2.09, 5.91, 9.2], [0.0, 5.93, 11.26], [-2.09, 1.49, 11.27], [-4.18, 2.97, 11.2], [-2.09, 2.96, 13.32], [-4.18, 4.43, 13.32], [-2.09, 5.91, 13.32], [0.0, 5.91, 15.41], [-2.09, 1.48, 15.41], [-4.18, 2.96, 15.41], [-2.09, 2.96, 17.5], [-4.18, 4.43, 17.5], [2.09, 5.91, 17.5], [0.0, 5.91, 19.59], [-2.09, 1.48, 19.59], [-4.18, 2.96, 19.59], [-2.09, 2.96, 21.68], [-4.18, 4.43, 21.68], [2.09, 5.91, 21.68], [0.02, 5.91, 23.78], [-2.09, 1.48, 23.8], [-0.01, 8.86, 23.77], [-2.11, 2.95, 25.84], [-4.17, 4.42, 25.86], [2.08, 5.93, 25.97], [-0.1, 5.82, 28.05], [2.06, 7.37, 28.09], [-0.03, 8.77, 27.87], [-6.32, 7.21, 50.73], [-4.05, 10.25, 50.6], [-7.92, 6.24, 49.86], [-5.85, 9.19, 49.83], [-1.02, 1.27, 48.7], [0.85, 6.57, 48.74], [-1.1, 3.6, 48.61], [-5.17, 4.27, 48.42], [0.0, 0.62, 46.79], [2.02, 3.46, 46.73], [-6.21, 7.28, 46.7], [-4.25, 10.14, 46.63], [-5.3, 4.24, 44.95], [-0.98, 1.36, 44.86], [-1.11, 3.44, 44.85], [-5.21, 6.54, 44.81], [-4.1, 10.17, 43.15], [-4.17, 3.59, 43.07], [0.01, 0.63, 42.95], [-6.19, 7.22, 42.88], [-1.03, 3.58, 41.22], [-5.28, 6.4, 41.18], [-5.16, 4.31, 41.17], [-1.12, 1.29, 41.08], [-6.35, 7.2, 39.41], [-4.11, 10.22, 39.32], [-0.06, 0.48, 39.31], [2.1, 3.58, 39.27], [-0.97, 1.31, 37.6], [1.05, 6.54, 37.53], [-1.03, 3.58, 37.41], [-5.14, 4.26, 37.34], [0.01, 0.62, 35.68], [2.03, 3.44, 35.64], [-6.21, 7.27, 35.63], [-4.26, 10.15, 35.54], [-5.32, 4.26, 33.88], [-1.07, 1.34, 33.86], [-1.09, 3.42, 33.8], [-5.23, 6.54, 33.68], [-4.1, 10.1, 32.04], [-4.14, 3.81, 31.99], [0.17, 0.52, 32.24], [-6.2, 7.32, 31.8], [-0.84, 3.54, 30.17], [-6.26, 6.43, 29.86], [-5.03, 4.64, 30.12], [-0.97, 1.21, 30.18], [-0.05, 7.21, 50.73], [-1.96, 4.34, 50.6], [-1.65, 6.24, 49.86], [-3.76, 3.28, 49.83], [-3.11, 7.18, 48.7], [-5.42, 6.57, 48.74], [-3.18, 9.51, 48.61], [1.1, 4.27, 48.42], [-2.09, 6.53, 46.79], [-4.25, 3.46, 46.73], [0.06, 7.28, 46.7], [-2.16, 4.23, 46.63], [0.97, 4.24, 44.95], [-3.07, 7.27, 44.86], [-3.19, 9.35, 44.85], [1.06, 6.54, 44.81], [-2.01, 4.26, 43.15], [2.1, 3.59, 43.07], [-2.08, 6.54, 42.95], [0.08, 7.22, 42.88], [-3.12, 9.49, 41.22], [0.98, 6.4, 41.18], [1.11, 4.31, 41.17], [-3.21, 7.2, 41.08], [-0.08, 7.2, 39.41], [-2.02, 4.31, 39.32], [-2.15, 6.39, 39.31], [-4.17, 3.58, 39.27], [-3.06, 7.22, 37.6], [-5.22, 6.54, 37.53], [-3.12, 9.49, 37.41], [1.12, 4.26, 37.34], [-2.08, 6.53, 35.68], [-4.24, 3.44, 35.64], [0.06, 7.27, 35.63], [-2.17, 4.24, 35.54], [0.95, 4.27, 33.89], [-3.06, 7.23, 33.7], [-3.18, 9.31, 33.76], [0.95, 6.57, 33.67], [-1.93, 4.23, 32.08], [2.05, 3.63, 32.02], [-1.96, 6.49, 31.82], [0.05, 7.45, 31.81], [-3.17, 10.21, 29.98], [1.14, 6.66, 30.19], [1.19, 4.54, 30.14], [-2.15, 6.0, 29.51]], "relaxed_positions_A": [[-4.18, 5.96, 7.16], [-2.09, 7.39, 7.22], [-4.18, 8.95, 6.87], [-2.09, 8.87, 9.06], [-4.18, 10.4, 9.13], [-2.09, 5.91, 9.2], [-4.18, 5.93, 11.26], [-2.09, 7.4, 11.27], [-4.18, 8.88, 11.2], [-2.09, 8.87, 13.32], [-4.18, 10.34, 13.32], [-6.27, 5.91, 13.32], [-4.18, 5.91, 15.41], [-2.09, 7.39, 15.41], [-4.18, 8.87, 15.41], [-2.09, 8.87, 17.5], [-4.18, 10.34, 17.5], [-2.09, 5.91, 17.5], [-4.18, 5.91, 19.59], [-2.09, 7.39, 19.59], [-4.18, 8.87, 19.59], [-2.09, 8.87, 21.68], [-4.18, 10.34, 21.68], [-2.09, 5.91, 21.68], [-4.18, 5.91, 23.75], [-2.1, 7.39, 23.75], [-4.18, 8.88, 23.76], [-2.13, 8.86, 25.86], [-4.2, 10.35, 25.9], [-2.1, 5.91, 25.8], [-4.15, 5.87, 28.0], [-2.11, 7.35, 27.8], [-4.2, 8.83, 28.02], [-0.0, 0.05, 7.16], [-6.27, 7.39, 7.22], [-0.0, 3.04, 6.87], [2.09, 2.96, 9.06], [0.0, 4.49, 9.13], [-6.27, 5.91, 9.2], [0.0, 0.02, 11.26], [-6.27, 7.4, 11.27], [-0.0, 2.97, 11.2], [2.09, 2.96, 13.32], [0.0, 4.43, 13.32], [2.09, 5.91, 13.32], [-8.36, 5.91, 15.41], [-6.27, 7.39, 15.41], [0.0, 2.96, 15.41], [2.09, 2.96, 17.5], [0.0, 4.43, 17.5], [-6.27, 5.91, 17.5], [0.0, 0.0, 19.59], [-6.27, 7.39, 19.59], [0.0, 2.96, 19.59], [-6.27, 8.87, 21.68], [0.0, 4.43, 21.68], [-6.27, 5.91, 21.68], [4.16, 5.91, 23.8], [-6.26, 7.39, 23.77], [0.01, 2.95, 23.77], [-6.21, 8.88, 25.84], [-0.01, 4.46, 25.84], [-6.25, 5.88, 25.83], [-8.23, 5.9, 28.03], [-6.28, 7.29, 27.85], [-0.0, 2.86, 27.73], [-0.0, 5.96, 7.16], [-2.09, 1.48, 7.22], [-4.18, 3.04, 6.87], [-2.09, 2.96, 9.06], [-4.18, 4.49, 9.13], [2.09, 5.91, 9.2], [0.0, 5.93, 11.26], [-2.09, 1.49, 11.27], [-4.18, 2.97, 11.2], [-2.09, 2.96, 13.32], [-4.18, 4.43, 13.32], [-2.09, 5.91, 13.32], [0.0, 5.91, 15.41], [-2.09, 1.48, 15.41], [-4.18, 2.96, 15.41], [-2.09, 2.96, 17.5], [-4.18, 4.43, 17.5], [2.09, 5.91, 17.5], [0.0, 5.91, 19.59], [-2.09, 1.48, 19.59], [-4.18, 2.96, 19.59], [-2.09, 2.96, 21.68], [-4.18, 4.43, 21.68], [2.09, 5.91, 21.68], [0.02, 5.91, 23.77], [-2.1, 1.48, 23.82], [-0.02, 8.86, 23.77], [-2.12, 2.97, 25.83], [-4.16, 4.41, 25.89], [2.07, 5.93, 25.99], [-0.14, 5.72, 28.08], [2.03, 7.36, 28.16], [-0.03, 8.71, 27.86], [-6.3, 7.16, 50.74], [-4.04, 10.2, 50.61], [-7.9, 6.19, 49.87], [-5.84, 9.14, 49.83], [-1.01, 1.22, 48.71], [0.86, 6.52, 48.75], [-1.08, 3.55, 48.62], [-5.15, 4.22, 48.43], [0.02, 0.57, 46.8], [2.03, 3.41, 46.74], [-6.19, 7.22, 46.71], [-4.24, 10.09, 46.64], [-5.29, 4.19, 44.96], [-0.96, 1.31, 44.86], [-1.09, 3.39, 44.85], [-5.19, 6.49, 44.82], [-4.08, 10.12, 43.15], [-4.15, 3.54, 43.08], [0.03, 0.58, 42.96], [-6.17, 7.17, 42.89], [-1.02, 3.53, 41.23], [-5.27, 6.35, 41.19], [-5.14, 4.26, 41.18], [-1.1, 1.24, 41.09], [-6.33, 7.15, 39.42], [-4.1, 10.17, 39.32], [-0.04, 0.43, 39.31], [2.12, 3.53, 39.28], [-0.95, 1.26, 37.61], [1.07, 6.49, 37.54], [-1.02, 3.53, 37.42], [-5.13, 4.21, 37.35], [0.03, 0.57, 35.69], [2.05, 3.39, 35.65], [-6.19, 7.22, 35.64], [-4.24, 10.1, 35.55], [-5.29, 4.2, 33.88], [-1.02, 1.28, 33.85], [-1.08, 3.37, 33.79], [-5.2, 6.48, 33.71], [-4.07, 10.07, 32.03], [-4.13, 3.72, 31.96], [0.22, 0.49, 32.21], [-6.13, 7.25, 31.8], [-0.89, 3.52, 30.11], [-6.22, 6.38, 29.84], [-5.02, 4.55, 30.08], [-0.93, 1.16, 30.16], [-0.03, 7.16, 50.74], [-1.95, 4.29, 50.61], [-1.64, 6.19, 49.87], [-3.75, 3.23, 49.83], [-3.1, 7.13, 48.71], [-5.41, 6.52, 48.75], [-3.17, 9.46, 48.62], [1.12, 4.22, 48.43], [-2.07, 6.48, 46.8], [-4.24, 3.41, 46.74], [0.08, 7.22, 46.71], [-2.15, 4.18, 46.64], [0.98, 4.19, 44.96], [-3.05, 7.22, 44.86], [-3.18, 9.3, 44.85], [1.08, 6.49, 44.82], [-2.0, 4.21, 43.15], [2.11, 3.54, 43.08], [-2.06, 6.49, 42.96], [0.1, 7.17, 42.89], [-3.1, 9.44, 41.23], [1.0, 6.35, 41.19], [1.12, 4.26, 41.18], [-3.19, 7.15, 41.09], [-0.06, 7.15, 39.42], [-2.01, 4.26, 39.32], [-2.13, 6.34, 39.31], [-4.15, 3.53, 39.28], [-3.04, 7.17, 37.61], [-5.2, 6.49, 37.54], [-3.11, 9.44, 37.42], [1.14, 4.21, 37.35], [-2.06, 6.48, 35.69], [-4.22, 3.39, 35.65], [0.08, 7.22, 35.64], [-2.15, 4.19, 35.55], [0.97, 4.22, 33.9], [-3.04, 7.18, 33.72], [-3.18, 9.27, 33.76], [1.01, 6.51, 33.7], [-1.92, 4.2, 32.08], [2.09, 3.56, 32.05], [-1.98, 6.48, 31.81], [0.09, 7.36, 31.83], [-3.11, 10.11, 29.93], [1.19, 6.58, 30.21], [1.2, 4.46, 30.17], [-2.17, 5.99, 29.54]], "largest_force_eV_per_A": 0.066}, "notes_on_the_results": {"warnings": ["The slab of NbFeSb carries a field, by which its levels are put 0.22 eV lower at the interface than in its middle. The values are less sure for that.", "Alone, the slab of NbFeSb has states deep in its gap, as a face that isn't fully reconstructed does. Its bare levels, the dipole and the work may therefore be far from a real surface's, and so may the line-up where the crystals hardly bond.", "The joined cell has next to no gap in r²SCAN, so the offsets depend on how the states there are filled.", "The joined cell has rearranged, moving an atom of S in Cu₂SiS₃ by 1.6 Å, and another search could end elsewhere."]}, "run_times": ["structure search with the learned potential PET-MAD and D3 (195 atoms): 339 s on 16 vCPUs (AMD EPYC).", "r²SCAN+rVV10 potentials and edges of a bulk crystal in our DFT code, 2 runs (3 to 12 atoms): 3 to 11 s each on 16 vCPUs (AMD EPYC).", "HSE06 band edges of a bulk crystal in our DFT code, 2 runs (3 to 12 atoms): 11 to 19 s each on 16 vCPUs (AMD EPYC).", "r²SCAN+rVV10 relaxation of a slab in our DFT code, 3 runs (96 to 195 atoms): 78 to 972 s each on 16 vCPUs (Intel Xeon).", "r²SCAN+rVV10 single point of a slab in our DFT code, 3 runs (96 to 195 atoms): 86 to 807 s each on 16 vCPUs (Intel Xeon)."]}